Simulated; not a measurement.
{"formula": "RbPb2Cl5", "space_group": "P2_1/c", "property": "relaxed structure and ground state", "method": {"name": "MS2", "program": "VASP 6.6.1", "in_general": "The crystal is relaxed with density functional theory in VASP, a plane-wave PAW code, using MS2, a meta-GGA functional, with spin. DFT starts from a learned potential's guess (PET-MAD or PET-OMat) where that lies near the starting structure, and from the starting structure too where the guess goes far. A few collinear magnetic orders are tried wherever a moment survives, and the relaxation keeps the starting symmetry unless such an order lowers it. All this is at 0 K, for perfectly ordered crystals, without zero-point energy, spin–orbit coupling, a Hubbard U or long-range dispersion forces. VASP gives the energies, forces and stresses, and our own optimiser moves the atoms and the cell, with the stress corrected for the finite cutoff. In our tests, runs on one structure settled in states up to 0.17 eV per atom apart, and volumes were up to 8% too small.", "caveats": ["Spin–orbit coupling, which is left out, may narrow this gap. In our tests on 186 insulators with lead, pooled over methods from PBE and r²SCAN to hybrids and G₀W₀, it took 0.3 eV off the gap in the median, and up to 1.4."]}, "values": {"volume_Å3_per_atom": 28.37, "density_g_per_cm3": 4.95, "formation_energy_eV_per_atom": -1.442, "band_gap_eV": 3.89, "least_direct_gap_eV": 4.03, "magnetic_order": "none"}, "structure": {"cell": {"a": 8.973, "b": 8.032, "c": 12.596, "beta": 90.17}, "sites": [["Rb", "4e", 0.0108, 0.0559, 0.3312], ["Pb", "4e", 0.2486, 0.5654, 0.4948], ["Pb", "4e", 0.4907, -0.0011, 0.6754], ["Cl", "4e", 0.0394, 0.1777, 0.0747], ["Cl", "4e", 0.2745, 0.1496, 0.8123], ["Cl", "4e", 0.2729, 0.6878, 0.7182], ["Cl", "4e", 0.2858, 0.5459, 0.9975], ["Cl", "4e", 0.4571, 0.1638, 0.1006]], "relaxed_in": "MS2", "starting_structure": "a guess, made by putting other elements into another crystal's structure, and relaxing or resizing it with learned potentials", "before_relaxation": {"space_group": "P2_1/c", "cell": {"a": 9.014, "b": 8.106, "c": 12.666, "beta": 90.12}, "sites": [["Rb", "4e", 0.0114, 0.0579, 0.3317], ["Pb", "4e", 0.2475, 0.5637, 0.4949], ["Pb", "4e", 0.4895, 0.0015, 0.6751], ["Cl", "4e", 0.0392, 0.1801, 0.0738], ["Cl", "4e", 0.2688, 0.1462, 0.8108], ["Cl", "4e", 0.2717, 0.6862, 0.7178], ["Cl", "4e", 0.2874, 0.5456, 0.9974], ["Cl", "4e", 0.4582, 0.1634, 0.1008]]}}, "notes_on_the_results": {"notes": ["Relaxed RbPb₂Cl₅: space group P2_1/c, 32 atoms in the primitive cell, 28.37 Å³ per atom, 4.95 g/cm³", "Neighbours: Rb has 9 Cl at 3.29 to 3.75 Å. Pb1 has 7 Cl at 2.87 to 3.14 Å. Pb2 has 7 Cl at 2.87 to 3.22 Å [1 more Cl at 3.51 Å]. Cl1 has 2 Pb at 2.87 and 2.89 Å (105° apart) and 3 Rb (1 at 3.29, 1 at 3.39 and 1 at 3.75 Å). Cl2 has 2 Pb at 2.87 and 2.89 Å (106° apart) and 2 Rb at 3.35 and 3.54 Å. Cl3 has 3 Pb (1 at 2.93, 1 at 2.99 and 1 at 3.22 Å) and 2 Rb at 3.33 and 3.38 Å. Cl4 has 3 Pb (1 at 2.92, 1 at 2.99 and 1 at 3.14 Å) and 2 Rb at 3.33 and 3.43 Å. Cl5 has 4 Pb at 2.88 to 3.14 Å.", "Formation energy: −1.442 eV per atom, from bcc Rb (space group Im-3m), fcc Pb (space group Fm-3m) and Cl₂ molecules.", "Magnetism: no moments survive from a start with parallel spins.", "Band gap (MS2): 3.89 eV, indirect, from Γ to a point near k = (0.07, 0.4, 0.38). The least direct gap is 4.03 eV, at a point near k = (0.11, 0.29, 0.23). Spin–orbit coupling, which is left out, may narrow this gap. In our tests on 186 insulators with lead, pooled over methods from PBE and r²SCAN to hybrids and G₀W₀, it took 0.3 eV off the gap in the median, and up to 1.4. Here k is in the reciprocal axes of the conventional cell."]}, "run_times": {"this_calculation": ["The learned potential PET-MAD, first guess at the structure, which DFT may not use (32 atoms): 14 s on 4 vCPUs (AMD EPYC).", "VASP, MS2 single point, 2 runs (32 atoms): 9.2 min (24 k-points) and 12 min (8 k-points, spin-polarised, light settings) on 16 vCPUs (Intel Xeon).", "The learned potential PET-OMat, finite-difference Hessian to precondition DFT's relaxation (32 atoms): 15 s on 4 vCPUs (AMD EPYC).", "VASP, MS2 relaxation (32 atoms, 8 k-points, 4 steps): 19 min on 16 vCPUs (Intel Xeon).", "VASP, MS2 single point with band energies (32 atoms, 12 k-points, bands at 196 k-points): 1.9 h on 16 vCPUs (Intel Xeon).", "Together these used 41 vCPU-hours."]}}